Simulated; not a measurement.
{"subject": "Diffusion of As in place of Si, with one Si vacancy, along the (110) twin boundary of NiSi (MnP type)", "series": ["Vacancies, alone or with a guest, diffusing along the (110) twin boundary of NiSi (MnP type), in which the moving element changes", "Diffusion of As in place of Si, with one Si vacancy, along grain boundaries of NiSi (MnP type), in which the boundary changes"], "method": "Plane-wave PAW r²SCAN in our DFT code, at a cutoff of 480 eV, with no spin–orbit coupling, zero-point energy, tunnelling or entropy. The periodic cell has 144 sites and one defect, 8.3 Å from its images. Its size is fixed, as are the atoms at its second boundary, 12.5 Å away. The perfect crystal's cell has 96 sites, and meshes that are about as dense. A learned potential proposed the defect's forms and the hops between them, some of several atoms at once, within about 4.5 Å of the boundary. An optimiser of ours then relaxed on r²SCAN's forces the forms that might be lowest, and the forms and saddles of the lowest routes, aiming at 0.03 eV/Å, on 6 k-points and with a Gaussian smearing of 0.25 eV. Those runs had no spin. It passed by those of the host's hops that the potential, corrected by the case's DFT results, put about 0.3 eV or more under their route's top. Hops in which atoms pass from site to site in a ring round the cell, or that take an antisite about half its width from the rest of the defect, were left out. Each relaxed hop was traced from end to end, in steps that move no atom by more than about 1 Å, so a short one may have no points but its ends and its top. No frequencies were calculated. Each energy is a single point on 36 k-points, with a search for lower electronic states, extrapolated from a smearing of 0.15 eV. There the program solves a few k-points and interpolates to the rest, and the search's trials take a coarser mesh. The other methods are such single points on r²SCAN's deciding structures, on 36 k-points, scaled to their own volume of NiSi: PBEsol (360 eV, lengths × 0.9978) and RPBE (360 eV, lengths × 1.0162). Lengths, charges and moments are r²SCAN's. A route is a chain of hops that carries As on without end, at least partly along the named direction, and its migration barrier is its highest point over that defect's lowest form. A guest and its vacancy or extra atom travel together, within about half the cell's width, so routes on which they part are left out. Of the host's atoms only Si was sent from site to site, so forms and routes with antisites weren't sought, though any that turned up count. They could raise or lower the barrier. Each migration barrier counts from the lowest state in its own cell, so where the boundary binds the mover it can have a higher one than the crystal and still carry more.", "known_errors": "In random cases without a gap, a second search, twice as hard and on another potential, changed the easiest direction's value by 0.03 eV on average (2% of the mean value), and by over 0.1 eV in 4 of 32, and the other direction's by 0.02 eV on average (1% of the mean value), and by over 0.1 eV in 3 of 32. In tests, mostly of metals' grain boundaries, a new search in a cell of about twice the area changed the easiest direction's value by 0.15 eV on average (8% of the mean value), and by over 0.1 eV in 7 of 12, and the other direction's by 0.13 eV on average (6% of the mean value), and by over 0.1 eV in 3 of 11. One ordered boundary or interface at 0 K isn't a real one, which is more disordered and has many routes. ", "lab_check": "Too few measurements could be compared to pass or fail our migration barriers in conducting compounds. The mean error of r²SCAN was 1.56 eV for 3 loosely measured activation energies of guests in films of TiN (205% of their size, with all of ours too high). Such measurements disagree widely, and a film may have open gaps between its grains.", "clean_boundary": {"method": "r²SCAN", "crystal": "MnP type", "disorientation_deg": 66.63, "energy_J_m2": 0.647, "excess_volume_A": -0.05, "work_of_separation_J_m2": 3.24, "roomiest_hole_radius_A": 1.94, "roomiest_hole_radius_in_the_bulk_A": 1.93, "repeat_in_coincidence_cells": 1, "found_by": "A search of 999 trials on interatomic potentials, ranked by the learned PET-MAD, varied the grains' slide, the boundary's number of atoms and its repeat, at the crystal's composition. r²SCAN relaxed the lowest candidates, and this is the lowest of those that ended soundly, or the simplest that ties with it."}, "in_the_perfect_crystal": [{"defect": "As in place of Si, with one Si vacancy", "searched": {"PET-MAD": {"starts": 53, "forms": 30, "paths": 158}, "r²SCAN": {"forms": 6, "paths": 3, "further_tops_looked_at": 2}}, "forms": [{"form": "A", "As": {"neighbours_A": {"Ni": [2.3, 2.32, 2.33, 2.38, 2.45, 2.5], "Si": [2.64]}, "next_atom_beyond_those_A": 3.1, "Voronoi_volume_A3": 13.8, "from_the_nearest_Si_site_A": 0.13, "Bader_charge_e": -0.15}, "emptiest_Si_site_before_it_was_emptied": {"neighbours_A": {"Ni": [2.26, 2.31, 2.31, 2.36, 2.39, 2.39], "Si": [2.65, 2.65]}, "next_atom_beyond_those_A": 3.16, "Voronoi_volume_A3": 12.3}, "nearest_atom_to_that_site_now_A": 2.26, "As_to_that_A": 2.52, "over_the_lowest_form_eV": {"r²SCAN": 0.0}}, {"form": "B", "As": {"neighbours_A": {"Ni": [2.29, 2.34, 2.34, 2.37, 2.43, 2.43], "Si": [2.72, 2.72]}, "next_atom_beyond_those_A": 3.19, "Voronoi_volume_A3": 12.9, "from_the_nearest_Si_site_A": 0.04, "Bader_charge_e": -0.14}, "emptiest_Si_site_before_it_was_emptied": {"neighbours_A": {"Ni": [2.26, 2.31, 2.31, 2.36, 2.39, 2.39], "Si": [2.65, 2.65]}, "next_atom_beyond_those_A": 3.16, "Voronoi_volume_A3": 12.3}, "nearest_atom_to_that_site_now_A": 2.22, "As_to_that_A": 4.48, "over_the_lowest_form_eV": {"r²SCAN": 0.25}}], "main_hops": [{"hop": 1, "between_forms": ["A", "A"], "atoms_that_move_A": [["As", 2.39]], "As_at_the_top": {"neighbours_A": {"Ni": [2.18, 2.19]}, "next_atom_beyond_those_A": 2.54, "Voronoi_volume_A3": 15.0, "Bader_charge_e": -0.13}, "top_over_its_two_ends_eV": {"r²SCAN": [1.15, 1.15]}, "top_over_the_lowest_form_eV": {"r²SCAN": 1.15}}, {"hop": 2, "between_forms": ["A", "B"], "atoms_that_move_A": [["Si", 3.21]], "Si_at_the_top": {"neighbours_A": {"Ni": [2.16, 2.17, 2.19, 2.32], "Si": [2.3, 2.52]}, "next_atom_beyond_those_A": 2.9, "Voronoi_volume_A3": 13.1, "Bader_charge_e": 0.48}, "top_over_its_two_ends_eV": {"r²SCAN": [1.49, 1.24]}, "top_over_the_lowest_form_eV": {"r²SCAN": 1.49}}], "lowest_route_in_any_direction": {"hops_in_a_repeat": 6, "repeat_A": 3.35, "highest_hop": 2, "migration_barrier_eV": {"r²SCAN": 1.49, "PBEsol": 1.58, "RPBE": 1.39}}}], "at_the_boundary": [{"defect": "As in place of Si, with one Si vacancy", "searched": {"PET-MAD": {"starts": 146, "forms": 122, "paths": 421}, "r²SCAN": {"forms": 16, "paths": 8, "further_tops_looked_at": 10}}, "forms": [{"form": "A", "As": {"height_A": 0.79, "neighbours_A": {"Ni": [2.27, 2.29, 2.35, 2.36, 2.48], "Si": [2.74, 2.8]}, "next_atom_beyond_those_A": 3.11, "Voronoi_volume_A3": 14.4, "from_the_nearest_Si_site_A": 0.3, "Bader_charge_e": -0.11}, "emptiest_Si_site_before_it_was_emptied": {"height_A": 0.41, "neighbours_A": {"Ni": [2.31, 2.33, 2.35, 2.35, 2.44, 2.64, 2.64], "Si": [2.5, 2.6, 2.66]}, "next_atom_beyond_those_A": 3.26, "Voronoi_volume_A3": 11.8}, "nearest_atom_to_that_site_now_A": 2.21, "As_to_that_A": 2.21, "over_the_lowest_form_eV": {"r²SCAN": 0.0}}, {"form": "B", "As": {"height_A": 0.88, "neighbours_A": {"Ni": [2.26, 2.29, 2.32, 2.44, 2.44], "Si": [2.54, 2.65]}, "next_atom_beyond_those_A": 3.04, "Voronoi_volume_A3": 13.7, "from_the_nearest_Si_site_A": 0.2, "Bader_charge_e": -0.22}, "emptiest_Si_site_before_it_was_emptied": {"height_A": 0.41, "neighbours_A": {"Ni": [2.31, 2.33, 2.35, 2.35, 2.44, 2.64, 2.64], "Si": [2.5, 2.6, 2.66]}, "next_atom_beyond_those_A": 3.26, "Voronoi_volume_A3": 11.8}, "nearest_atom_to_that_site_now_A": 2.27, "As_to_that_A": 2.41, "over_the_lowest_form_eV": {"r²SCAN": 0.14}}, {"form": "C", "As": {"height_A": 0.52, "neighbours_A": {"Ni": [2.33, 2.33, 2.39, 2.44, 2.47, 2.66, 2.82], "Si": [2.64, 2.69]}, "next_atom_beyond_those_A": 3.18, "Voronoi_volume_A3": 13.5, "from_the_nearest_Si_site_A": 0.15, "Bader_charge_e": -0.17}, "emptiest_Si_site_before_it_was_emptied": {"height_A": 0.97, "neighbours_A": {"Ni": [2.28, 2.29, 2.29, 2.31, 2.33], "Si": [2.5, 2.54, 2.6]}, "next_atom_beyond_those_A": 3.17, "Voronoi_volume_A3": 12.1}, "nearest_atom_to_that_site_now_A": 2.23, "As_to_that_A": 2.49, "over_the_lowest_form_eV": {"r²SCAN": 0.39}}, {"form": "D", "As": {"height_A": 0.55, "neighbours_A": {"Ni": [2.29, 2.38, 2.38, 2.4, 2.4, 2.7, 2.84], "Si": [2.55, 2.71, 2.81]}, "next_atom_beyond_those_A": 3.14, "Voronoi_volume_A3": 12.5, "from_the_nearest_Si_site_A": 0.17, "Bader_charge_e": -0.16}, "emptiest_Si_site_before_it_was_emptied": {"height_A": 1.93, "neighbours_A": {"Ni": [2.28, 2.29, 2.3, 2.34, 2.36, 2.4], "Si": [2.59, 2.66]}, "next_atom_beyond_those_A": 3.16, "Voronoi_volume_A3": 12.0}, "nearest_atom_to_that_site_now_A": 2.23, "As_to_that_A": 4.43, "over_the_lowest_form_eV": {"r²SCAN": 0.98}}], "main_hops": [{"hop": 1, "between_forms": ["C", "B"], "atoms_that_move_A": [["As", 2.29]], "As_at_the_top": {"height_A": 0.59, "neighbours_A": {"Ni": [2.16, 2.19]}, "next_atom_beyond_those_A": 2.43, "Voronoi_volume_A3": 14.9, "Bader_charge_e": -0.14}, "top_over_its_two_ends_eV": {"r²SCAN": [0.5, 0.74]}, "top_over_the_lowest_form_eV": {"r²SCAN": 0.88}}, {"hop": 2, "between_forms": ["one that isn't listed", "one that isn't listed"], "atoms_that_move_A": [["Si", 3.13]], "Si_at_the_top": {"height_A": 1.62, "neighbours_A": {"Ni": [2.15, 2.17, 2.19, 2.31], "Si": [2.3, 2.5]}, "next_atom_beyond_those_A": 2.91, "Voronoi_volume_A3": 12.4, "Bader_charge_e": 0.48}, "top_over_the_lowest_form_eV": {"r²SCAN": 1.99}}, {"hop": 3, "between_forms": ["C", "D"], "atoms_that_move_A": [["Si", 3.11]], "Si_at_the_top": {"height_A": 1.6, "neighbours_A": {"Ni": [2.15, 2.18, 2.18, 2.29], "Si": [2.31, 2.51]}, "next_atom_beyond_those_A": 2.94, "Voronoi_volume_A3": 12.5, "Bader_charge_e": 0.46}, "top_over_its_two_ends_eV": {"r²SCAN": [1.62, 1.02]}, "top_over_the_lowest_form_eV": {"r²SCAN": 2.0}}, {"hop": 4, "between_forms": ["one that isn't listed", "one that isn't listed"], "atoms_that_move_A": [["Si", 3.14]], "Si_at_the_top": {"height_A": 1.62, "neighbours_A": {"Ni": [2.16, 2.17, 2.19, 2.3], "Si": [2.3, 2.52]}, "next_atom_beyond_those_A": 2.98, "Voronoi_volume_A3": 12.6, "Bader_charge_e": 0.45}, "top_over_the_lowest_form_eV": {"r²SCAN": 2.01}}], "lowest_route_along_[001]": {"hops_in_a_repeat": 34, "repeat_A": {"[001]": 5.57, "[1-10]": 6.11}, "highest_hop": 4, "migration_barrier_eV": {"r²SCAN": 2.01, "PBEsol": 2.01, "RPBE": 1.8}}, "lowest_route_along_[1-10]": {"hops_in_a_repeat": 34, "repeat_A": {"[001]": 5.57, "[1-10]": 6.11}, "highest_hop": 4, "migration_barrier_eV": {"r²SCAN": 2.01, "PBEsol": 2.01, "RPBE": 1.8}}}], "result": {"in the perfect crystal": {"migration_barrier_eV": {"r²SCAN": 1.49, "PBEsol": 1.58, "RPBE": 1.39}}, "along [001]": {"migration_barrier_eV": {"r²SCAN": 2.01, "PBEsol": 2.01, "RPBE": 1.8}}, "along [1-10]": {"migration_barrier_eV": {"r²SCAN": 2.01, "PBEsol": 2.01, "RPBE": 1.8}}, "segregation_energy_eV_negative_if_bound": {"r²SCAN": -0.76, "PBEsol": -0.79, "RPBE": -0.69}, "easiest_top_over_the_lowest_state_in_the_perfect_crystal_eV": {"r²SCAN": 1.25, "PBEsol": 1.21, "RPBE": 1.11}, "easiest_direction_less_the_perfect_crystal_eV": {"r²SCAN": 0.52, "PBEsol": 0.42, "RPBE": 0.41}, "agreement": "The methods agree on the sign. In r²SCAN, PBEsol and RPBE the migration barrier is higher along the boundary. They span 0.11 eV, or 21% of the largest.", "with_the_segregation_energy_counted": {"about": "That difference plus the segregation energy is the change in the activation energy of the flux that this defect carries, while it's dilute and in equilibrium with the perfect crystal. A strongly bound one soon fills its sites, and then gains less. Another defect may carry more.", "easiest_direction_less_the_perfect_crystal_eV": {"r²SCAN": -0.24, "PBEsol": -0.37, "RPBE": -0.28}, "agreement": "The methods agree on the sign. In r²SCAN, PBEsol and RPBE that flux has a lower activation energy along the boundary. They span 0.13 eV, or 35% of the largest."}, "second_code": "On the same structures and the relaxations' k-points, r²SCAN gives the easiest route a migration barrier of 2.01 eV in our DFT code and 2.03 eV in VASP, 1% apart.", "log10_rates": {"about": "The common logarithm of (kT/h) exp(−E/kT), per second, with that migration barrier as E. The prefactor is assumed, and entropies and correlation are left out, so it may be off by a few powers of ten. It's for a defect that is already there.", "at_100_C": {"easiest direction": {"r²SCAN": -14.3, "PBEsol": -14.3, "RPBE": -11.4, "spread": 2.9}, "perfect crystal": {"r²SCAN": -7.2, "PBEsol": -8.4, "RPBE": -5.9, "spread": 2.5}}, "at_400_C": {"easiest direction": {"r²SCAN": -1.9, "PBEsol": -1.9, "RPBE": -0.3, "spread": 1.6}, "perfect crystal": {"r²SCAN": 2.0, "PBEsol": 1.3, "RPBE": 2.7, "spread": 1.4}}}}, "structures": {"of": "As in place of Si, with one Si vacancy, at the boundary, relaxed in r²SCAN", "cell_A": [[5.5689, 6.1081, 0.0], [-5.5689, 6.1081, 0.0], [0.0, 0.0, 25.0817]], "boundary_at_z_A": 12.54, "symbols": "Ni Ni Ni Ni Ni Ni Ni Ni Ni Ni Ni Ni Si Si Si Si Si Si Si Si Si Si Si Si Ni Ni Ni Ni Ni Ni Ni Ni Ni Ni Ni Ni Ni Ni Ni Ni Ni Ni Ni Ni Ni Ni Ni Ni Ni Ni Ni Ni Ni Ni Ni Ni Ni Ni Ni Ni Ni Ni Ni Ni Ni Ni Ni Ni Ni Ni Ni Ni Ni Ni Ni Ni Ni Ni Ni Ni Ni Ni Ni Ni Si Si Si Si Si Si Si Si Si Si Si Si Si Si Si Si Si Si Si Si Si Si Si Si Si Si Si Si Si Si Si Si Si Si Si Si Si Si Si Si Si Si Si Si Si Si Si Si Si Si Si Si Si Si Si Si Si Si As", "lowest_form_A": [[5.26, 5.53, 0.01], [3.11, 4.83, 1.3], [0.39, 1.62, 1.34], [3.17, 4.68, 23.75], [0.33, 1.78, 23.78], [2.47, 2.48, 25.08], [5.26, 11.64, 0.01], [3.11, 10.94, 1.3], [0.39, 7.73, 1.34], [3.17, 10.78, 23.75], [0.33, 7.89, 23.78], [2.47, 8.59, 25.08], [4.61, 3.31, 0.41], [3.81, 0.9, 0.97], [0.95, 5.47, 1.93], [3.74, 2.42, 23.15], [1.02, 3.96, 24.11], [1.82, 0.26, 24.67], [4.61, 9.42, 0.41], [3.81, 7.01, 0.97], [0.95, 11.58, 1.93], [3.74, 8.52, 23.15], [1.02, 10.06, 24.11], [1.82, 6.37, 24.67], [5.23, 3.76, 2.74], [2.46, 0.8, 2.87], [0.35, 5.93, 4.17], [3.14, 2.95, 4.21], [5.24, 1.98, 5.55], [2.46, 5.1, 5.58], [0.35, 4.1, 6.96], [3.14, 1.12, 7.02], [5.24, 0.15, 8.36], [2.47, 3.27, 8.39], [0.36, 2.31, 9.68], [3.14, 5.44, 9.78], [2.46, 1.46, 11.23], [5.24, 4.49, 11.14], [3.09, 3.65, 12.54], [0.32, 0.56, 12.54], [2.46, 1.14, 13.84], [5.08, 4.53, 13.87], [0.34, 2.29, 15.28], [3.08, 5.27, 15.42], [5.21, 0.14, 16.7], [2.43, 3.11, 16.73], [0.32, 4.1, 18.07], [3.1, 0.98, 18.12], [5.23, 2.0, 19.49], [2.44, 4.99, 19.54], [0.34, 5.98, 20.87], [3.12, 2.85, 20.91], [5.24, 3.84, 22.21], [2.44, 0.7, 22.34], [5.23, 9.87, 2.74], [2.46, 6.9, 2.87], [0.35, 12.04, 4.17], [3.14, 9.06, 4.21], [5.24, 8.09, 5.55], [2.46, 11.21, 5.58], [0.36, 10.22, 6.96], [3.14, 7.22, 7.01], [5.25, 6.26, 8.34], [2.45, 9.39, 8.42], [0.38, 8.43, 9.72], [3.15, 11.55, 9.82], [2.44, 7.56, 11.18], [5.26, 10.47, 11.21], [3.17, 9.73, 12.55], [0.32, 6.58, 12.54], [2.5, 7.33, 13.78], [5.2, 10.52, 13.87], [0.3, 8.44, 15.32], [3.1, 11.36, 15.33], [5.22, 6.24, 16.69], [2.43, 9.24, 16.71], [0.33, 10.21, 18.05], [3.11, 7.09, 18.1], [5.22, 8.11, 19.48], [2.44, 11.09, 19.53], [0.34, 12.08, 20.87], [3.12, 8.95, 20.91], [5.24, 9.94, 22.21], [2.44, 6.81, 22.34], [1.89, 3.08, 2.24], [4.67, 1.54, 3.28], [3.72, 5.18, 3.64], [0.95, 3.68, 4.66], [1.87, 1.25, 5.1], [4.65, 5.82, 6.08], [3.73, 3.39, 6.47], [0.95, 1.85, 7.46], [1.85, 5.53, 7.88], [4.66, 4.03, 8.89], [3.73, 1.57, 9.31], [0.93, 6.11, 10.3], [1.86, 3.72, 10.62], [3.72, 5.89, 12.13], [1.0, 2.72, 12.98], [1.75, 5.19, 13.52], [4.67, 0.61, 14.46], [3.68, 2.96, 14.77], [0.89, 4.53, 15.82], [1.86, 0.87, 16.15], [4.61, 2.39, 17.2], [3.7, 4.83, 17.62], [0.91, 0.27, 18.6], [1.85, 2.71, 19.0], [4.65, 4.26, 19.97], [3.71, 0.58, 20.42], [0.92, 2.1, 21.44], [1.88, 4.58, 21.8], [4.68, 0.02, 22.84], [1.89, 9.19, 2.24], [4.67, 7.65, 3.28], [3.72, 11.28, 3.64], [0.95, 9.79, 4.66], [1.86, 7.36, 5.1], [4.66, 11.93, 6.09], [3.71, 9.49, 6.49], [0.94, 7.97, 7.48], [1.87, 11.63, 7.89], [4.64, 10.14, 8.91], [3.71, 7.66, 9.27], [0.95, 12.26, 10.28], [1.85, 9.84, 10.75], [4.58, 8.28, 11.58], [3.72, 11.93, 12.18], [1.65, 11.12, 13.4], [4.6, 6.71, 14.47], [3.64, 9.08, 14.74], [0.88, 10.64, 15.74], [1.84, 7.02, 16.12], [4.61, 8.51, 17.18], [3.68, 10.95, 17.59], [0.92, 6.38, 18.6], [1.86, 8.82, 18.98], [4.64, 10.37, 19.98], [3.72, 6.7, 20.41], [0.92, 8.2, 21.44], [1.88, 10.68, 21.8], [4.68, 6.13, 22.84], [4.74, 2.28, 11.76]], "top_of_the_easiest_route_A": [[5.26, 5.53, 0.01], [3.11, 4.83, 1.3], [0.39, 1.62, 1.34], [3.17, 4.68, 23.75], [0.33, 1.78, 23.78], [2.47, 2.48, 25.08], [5.26, 11.64, 0.01], [3.11, 10.94, 1.3], [0.39, 7.73, 1.34], [3.17, 10.78, 23.75], [0.33, 7.89, 23.78], [2.47, 8.59, 25.08], [4.61, 3.31, 0.41], [3.81, 0.9, 0.97], [0.95, 5.47, 1.93], [3.74, 2.42, 23.15], [1.02, 3.96, 24.11], [1.82, 0.26, 24.67], [4.61, 9.42, 0.41], [3.81, 7.01, 0.97], [0.95, 11.58, 1.93], [3.74, 8.52, 23.15], [1.02, 10.06, 24.11], [1.82, 6.37, 24.67], [5.22, 3.77, 2.74], [2.45, 0.8, 2.87], [0.34, 5.93, 4.16], [3.12, 2.95, 4.2], [5.22, 1.98, 5.54], [2.44, 5.09, 5.58], [0.33, 4.09, 6.96], [3.12, 1.11, 7.01], [5.2, 0.14, 8.34], [2.43, 3.26, 8.39], [0.34, 2.29, 9.69], [3.11, 5.42, 9.74], [2.36, 1.42, 11.21], [5.24, 4.32, 11.23], [3.07, 3.54, 12.6], [0.25, 0.59, 12.52], [2.43, 1.29, 13.8], [5.14, 4.46, 13.91], [0.34, 2.27, 15.28], [3.08, 5.29, 15.41], [5.26, 0.18, 16.68], [2.44, 3.16, 16.78], [0.35, 4.14, 18.14], [3.13, 1.01, 18.1], [5.24, 2.02, 19.48], [2.46, 5.0, 19.54], [0.34, 5.98, 20.87], [3.14, 2.86, 20.92], [5.24, 3.84, 22.22], [2.44, 0.7, 22.35], [5.22, 9.87, 2.74], [2.45, 6.91, 2.86], [0.34, 12.04, 4.16], [3.12, 9.06, 4.2], [5.22, 8.08, 5.54], [2.44, 11.2, 5.59], [0.34, 10.21, 6.96], [3.12, 7.22, 7.0], [5.23, 6.24, 8.33], [2.44, 9.37, 8.38], [0.3, 8.38, 9.71], [3.12, 11.53, 9.84], [2.4, 7.6, 11.14], [5.24, 10.5, 11.25], [3.08, 9.78, 12.54], [0.35, 6.78, 12.41], [2.46, 7.54, 13.83], [5.13, 10.54, 13.84], [0.36, 8.46, 15.2], [3.12, 11.41, 15.31], [5.25, 6.27, 16.7], [2.47, 9.28, 16.76], [0.35, 10.24, 18.06], [3.14, 7.11, 18.13], [5.24, 8.11, 19.5], [2.45, 11.11, 19.53], [0.35, 12.1, 20.88], [3.13, 8.96, 20.92], [5.24, 9.95, 22.22], [2.44, 6.81, 22.34], [1.89, 3.08, 2.24], [4.66, 1.54, 3.28], [3.71, 5.18, 3.64], [0.94, 3.67, 4.66], [1.85, 1.24, 5.1], [4.64, 5.81, 6.07], [3.7, 3.38, 6.47], [0.93, 1.84, 7.46], [1.82, 5.52, 7.86], [4.63, 4.0, 8.9], [3.66, 1.53, 9.29], [0.9, 6.1, 10.27], [1.83, 3.71, 10.66], [4.47, 2.14, 11.6], [0.94, 2.81, 12.98], [6.79, -0.31, 14.16], [3.68, 2.93, 14.81], [0.77, 4.39, 15.92], [1.93, 0.92, 16.11], [4.66, 2.4, 17.12], [3.73, 4.86, 17.61], [0.94, 0.29, 18.6], [1.88, 2.72, 19.02], [4.66, 4.27, 19.98], [3.72, 0.6, 20.41], [0.94, 2.11, 21.45], [1.88, 4.58, 21.8], [4.68, 0.02, 22.84], [1.89, 9.19, 2.24], [4.66, 7.65, 3.28], [3.71, 11.28, 3.64], [0.94, 9.78, 4.66], [1.85, 7.35, 5.09], [4.64, 11.92, 6.08], [3.7, 9.49, 6.48], [0.91, 7.96, 7.47], [1.85, 11.62, 7.9], [4.64, 10.13, 8.93], [3.71, 7.66, 9.25], [0.88, 12.19, 10.3], [1.83, 9.83, 10.61], [4.54, 8.33, 11.56], [3.8, 12.02, 12.37], [0.92, 8.97, 12.89], [1.7, 11.36, 13.5], [4.6, 6.72, 14.49], [3.7, 9.14, 14.83], [0.93, 10.65, 15.8], [1.85, 7.1, 16.23], [4.65, 8.53, 17.22], [3.74, 11.0, 17.58], [0.92, 6.4, 18.6], [1.86, 8.84, 19.0], [4.62, 10.39, 20.0], [3.73, 6.7, 20.43], [0.92, 8.21, 21.44], [1.88, 10.69, 21.8], [4.68, 6.13, 22.84], [3.58, 5.76, 12.17]]}, "run_times": ["search for forms and paths on the learned potential PET-MAD (143 atoms): 1,772 s on 16 vCPUs (AMD EPYC).", "r²SCAN relaxations of forms, paths and saddles in our DFT code, 10 runs (143 atoms): 21 to 95 s each on one H100.", "force constants on the learned potential PET-MAD, from which DFT's optimiser starts, 8 runs (143 atoms): 56 to 160 s each on 8 vCPUs (AMD EPYC, Intel Xeon).", "search for forms and paths on the learned potential PET-MAD, 11 runs (95 to 143 atoms): 2 to 726 s each on 8 vCPUs (AMD EPYC, Intel Xeon).", "r²SCAN single point, with a search for lower electronic states, in our DFT code, 8 runs (143 atoms): 39 to 46 s each on one H100.", "PBEsol stresses of the perfect crystal, for its lattice, in our DFT code (8 atoms): 54 s on 16 vCPUs (AMD EPYC).", "PBEsol single point, with a search for lower electronic states, in our DFT code, 3 runs (143 atoms): 21 s each on one H100.", "RPBE stresses of the perfect crystal, for its lattice, in our DFT code (8 atoms): 49 s on 16 vCPUs (AMD EPYC).", "RPBE single point, with a search for lower electronic states, in our DFT code, 3 runs (143 atoms): 20 s each on one H100.", "r²SCAN single point, with a search for lower electronic states, in our DFT code (144 atoms): 32 s on one H200.", "PBEsol single point, with a search for lower electronic states, in our DFT code (144 atoms): 21 s on one H200.", "RPBE single point, with a search for lower electronic states, in our DFT code (144 atoms): 19 s on one H200.", "r²SCAN relaxations of forms, paths and saddles in our DFT code, 8 runs (95 atoms): 256 to 835 s each on 8 vCPUs (AMD EPYC 9755).", "r²SCAN single point, with a search for lower electronic states, in our DFT code, 5 runs (95 to 96 atoms): 413 to 728 s each on 8 vCPUs (AMD EPYC, AMD EPYC 9755).", "PBEsol single point, with a search for lower electronic states, in our DFT code, 3 runs (95 to 96 atoms): 172 to 258 s each on 8 vCPUs (AMD EPYC, AMD EPYC 9755).", "RPBE single point, with a search for lower electronic states, in our DFT code, 3 runs (95 to 96 atoms): 156 to 262 s each on 8 vCPUs (AMD EPYC, AMD EPYC 9755)."]}